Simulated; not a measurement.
{"material": "Fm-3m Ir₂P(110) on Fd-3m Bi₂Sn₂O₇(110)", "family": "metals on semiconductors and insulators", "design": {"substrate": "Bi2Sn2O7", "film": "Ir2P", "fit": 1}, "method": "One abrupt interface between two stoichiometric slabs in vacuum, at 0 K, with the film strained to the substrate. Indices are on the axes of each space group's standard setting. Each crystal was relaxed beforehand in r²SCAN+rVV10 in VASP. The learned potential PET-MAD ranked its faces and endings, and with D3 chose the arrangement, and but for magnetic metals and some other magnets set the film's thinning and inner displacements and each slab's far face, which DFT holds as they are. r²SCAN+rVV10 in our DFT code (PAW, 480 eV, dipole correction) relaxed up to 6 Å on each side of the interface, and the same atoms of each slab alone, for up to three pairs of endings. The values are those of the pair with the highest work of separation less the cost of its two cuts, which is the potential's less what the bare slabs gain in DFT. Band edges are those of the unstrained bulk crystals in HSE06, plus any spin–orbit shift, lined up by the atoms' potentials in each slab's middle, and followed to the interface along any field there. The spin–orbit shifts of Bi₂Sn₂O₇ are HSE06's own, on that build. They're how far the whole zone's edges move, against the mean potential, when the coupling is turned on.", "check_against_measurements": {"summary": "The barriers were compared with published measurements on 249 pairs, whatever face was measured and with a pair's two barriers related by its measured gap, and were 0.45 eV off for electrons and 0.53 for holes (root mean square), with the largest misses on wide gaps. Their differences between two substrates under one metal beat predicting none, though for electrons only narrowly without the gaps of over 5 eV, but those between two metals on one substrate didn't: they were 0.44 eV off against 0.38, though 70% of those measured at 0.2 eV or more had the right sign. The works were compared with those of 62 pairs, mostly from liquid drops on ceramics or glass and then raised by 28% (the median by which the solid metals' calculated surface energies exceed their liquids' measured surface tensions), and were 0.76 J/m² too high on average, most of all on nitrides, SiC and diamond, and their differences were worse than predicting none (1.04 against 0.54 J/m²). The dipole is unchecked. Where two metals' barriers were calculated to differ by 0.65 eV or more, the measured difference was typically a third of that, so a ranking of metals is the calculation's, and may not hold in real contacts. The 25 electron barriers that were calculated at 0.6 eV or less, with 1.5 eV or more for holes, were 0.5 eV too low on average. About a fifth of the library was added after this comparison: most of its magnets, ordered alloys and semimetals, every crystal of over 24 atoms, and those with Pr, Nd or a noble gas. Eleven electron barriers with those metals, seven of them Cr's, were then 0.77 eV off, or 0.43 without Cr on BN, which was 2.2 eV too low. Three more were stopped unfinished.", "properties": {"electron barrier": {"bar": "missed, with an error in a change of substrate of 0.63 eV, against a bar of 0.40 and 1.31 for predicting no change", "least_change_taken_as_resolved": "0.65 eV"}, "hole barrier": {"bar": "missed, with an error in a change of substrate of 0.80 eV, against a bar of 0.40 and 1.71 for predicting no change", "least_change_taken_as_resolved": "0.8 eV"}}, "failed": {"a barrier's change between two metals on one substrate": "an error of 0.44 eV, against a bar of 0.40 and 0.38 for predicting no change", "work of separation": "an error in a change of 1.04 J/m², against a bar of 0.45 and 0.54 for predicting no change"}}, "known_limit": "Against measurements of liquid metals on crystals with a gap, this method's works of separation did worse than predicting no change. They are those of ideal, clean faces, and can be many times the measured ones, above all on diamond, SiC and nitrides. Our DFT code often warns that a k-mesh, which is shifted off Γ, lacks the crystal's symmetry. For 107 bulk crystals with that warning, the HSE06 gaps were within 0.1 eV of VASP's. Its effect on the slabs is untested.", "warnings": ["Nothing tests how far the two crystals would react in time, or whether this interface could be grown. Other faces, endings or oxygen contents can give very different values."], "caution": "Some of these results are doubtful; see the notes after them.", "substrate": {"formula": "Bi2Sn2O7", "space_group": "Fd-3m", "lattice_lengths_A": [10.61, 10.61, 10.61], "face": "(110)", "cells_in_the_ending": 1, "outer_planes_before_relaxing": "O₂, BiSn at 0.3 Å, O₂ at 0.7 Å, Bi₂Sn₂O₆ at 2.2 Å (the cut goes through a plane of O₄, and leaves it partly filled, with O₂)", "on_the_relaxed_bare_face": "each element's outermost atom lies at a depth of 0.0 Å for O, 0.4 Å for Bi and 0.6 Å for Sn", "hse06_gap_eV": 3.37, "r2scan_rvv10_gap_without_spin_orbit_coupling_eV": 3.09, "spin_orbit_coupling_included": true, "bare_ionisation_energy_eV": 7.22, "bare_electron_affinity_eV": 3.85}, "film": {"formula": "Ir2P", "space_group": "Fm-3m", "lattice_lengths_A": [5.531, 5.531, 5.531], "face": "(110)", "cells_in_the_ending": 1, "outer_planes_before_relaxing": "Ir₂P, Ir₂P at 2.0 Å", "on_the_relaxed_bare_face": "each element's outermost atom lies at a depth of 0.0 Å for P and 0.1 Å for Ir", "note": "The lattice lengths are the unstrained crystal's, and the bare levels the strained film's.", "bare_work_function_eV": 5.16}, "fit": "4 cells of Ir₂P(110) on 1 of Bi₂Sn₂O₇(110), with [1-10] along [1-10], in 79.6 Å² and 182 atoms; the film is strained by −4.1% and −4.1% in the plane and +4.2% along its normal", "values": {"electron_barrier_eV": 1.07, "hole_barrier_eV": 2.3, "work_of_separation_J_per_m2": 1.13, "shortest_distance_across_A": 1.58, "interface_dipole_eV": 0.24}, "standard_errors": {}, "definitions": {"electron_barrier_eV": "The substrate's conduction edge less the Fermi level.", "hole_barrier_eV": "The Fermi level less the substrate's valence edge.", "work_of_separation_J_per_m2": "The energy to part the interface into two relaxed slabs, with the film still strained.", "shortest_distance_across_A": "The shortest distance between an atom of the substrate and one of the film.", "interface_dipole_eV": "How far joining raises the film's levels against the substrate's, from where a common vacuum level puts them."}, "search": ["the learned potential PET-MAD, with D3's dispersion, relaxed 32 placings, and has a work of separation of 1.03 J/m² for this one", "Bi₂Sn₂O₇ ends, before relaxing and in one cell of its face, in O₂, BiSn at 0.3 Å, O₂ at 0.7 Å, Bi₂Sn₂O₆ at 2.2 Å (the cut goes through a plane of O₄, and leaves it partly filled, with O₂)", "Ir₂P ends, before relaxing and in one cell of its face, in Ir₂P, Ir₂P at 2.0 Å"], "other_endings": [], "bonding": "shortest distance across 1.58 Å (P–O, the film's atom first); contacts within 1.17 times their covalent radii and 0.7 Å of both atoms' shortest: P–O 2.5 per nm² at 1.58 Å, Ir–Sn 2.5 per nm² at 2.61–2.90 Å, Ir–Bi 2.5 per nm² at 2.67–2.95 Å", "structure": {"cell_A": [[7.503, 0.0, 0.0], [0.0, 10.61, 0.0], [0.0, 0.0, 46.08]], "symbols": "O O Bi Sn O O Bi Bi Sn Sn O O O O O O O O O O Bi Bi Sn Sn O O O O Bi Bi Sn Sn O O O O O O O O O O Bi Bi Sn Sn O O O O Bi Bi Sn Sn O O O O O O O O O O Bi Bi Sn Sn O O O O Bi Bi Sn Sn O O O O O O O O O O Bi Bi Sn Sn O O O O Bi Bi Sn Sn O O O O O O O O Bi Sn O O Ir Ir P Ir Ir P Ir Ir P Ir Ir P Ir Ir P Ir Ir P Ir Ir P Ir Ir P Ir Ir P Ir Ir P Ir Ir P Ir Ir P Ir Ir P Ir Ir P Ir Ir P Ir Ir P Ir Ir P Ir Ir P Ir Ir P Ir Ir P Ir Ir P Ir Ir P Ir Ir P Ir Ir P", "substrate_atoms": 110, "positions_from_the_learned_potential_A": [[5.67, 8.4, 7.18], [1.16, 7.92, 7.11], [3.98, 9.72, 7.5], [7.35, 9.35, 7.66], [1.33, 0.12, 7.86], [5.92, 0.25, 7.92], [1.62, 6.99, 8.93], [5.4, 6.33, 9.61], [1.73, 1.24, 9.46], [5.66, 1.37, 9.57], [3.43, 8.52, 9.17], [7.38, 5.56, 9.53], [7.47, 2.26, 9.48], [3.71, 0.93, 9.05], [0.13, 8.5, 9.5], [4.08, 4.67, 9.39], [1.6, 10.59, 11.03], [2.17, 2.69, 10.86], [5.25, 2.57, 11.11], [5.96, 10.57, 10.97], [0.25, 4.08, 11.2], [3.64, 9.12, 11.4], [7.49, 9.26, 11.38], [3.76, 3.96, 11.27], [5.96, 7.95, 11.69], [5.23, 5.38, 11.65], [2.2, 5.23, 11.71], [1.6, 8.02, 11.72], [5.63, 1.33, 13.21], [1.88, 1.33, 13.21], [5.63, 6.63, 13.21], [1.88, 6.63, 13.21], [0.0, 2.65, 13.21], [3.75, 0.0, 13.21], [3.75, 7.49, 13.21], [0.0, 5.77, 13.21], [3.75, 3.12, 13.21], [0.0, 10.15, 13.21], [5.3, 5.31, 14.76], [5.95, 7.96, 14.76], [1.55, 7.96, 14.76], [2.2, 5.31, 14.76], [3.75, 9.28, 15.08], [0.0, 3.98, 15.08], [3.75, 3.98, 15.08], [0.0, 9.28, 15.08], [2.2, 2.65, 15.41], [1.55, 0.0, 15.41], [5.95, 0.0, 15.41], [5.3, 2.65, 15.41], [1.88, 6.63, 16.96], [5.63, 6.63, 16.96], [1.88, 1.33, 16.96], [5.63, 1.33, 16.96], [3.75, 7.96, 16.96], [0.0, 5.31, 16.96], [0.0, 2.19, 16.96], [3.75, 0.46, 16.96], [0.0, 8.42, 16.96], [3.75, 4.84, 16.96], [1.55, 0.0, 18.51], [2.2, 2.65, 18.51], [5.3, 2.65, 18.51], [5.95, 0.0, 18.51], [0.0, 3.98, 18.83], [3.75, 9.28, 18.83], [0.0, 9.28, 18.83], [3.75, 3.98, 18.83], [5.95, 7.96, 19.16], [5.3, 5.31, 19.16], [2.2, 5.31, 19.16], [1.55, 7.96, 19.16], [5.83, 1.15, 20.55], [2.07, 1.54, 20.7], [5.64, 6.62, 20.69], [1.84, 6.62, 20.69], [0.15, 2.6, 20.69], [3.94, 10.54, 20.72], [3.73, 7.46, 20.78], [7.48, 5.77, 20.72], [3.65, 3.24, 20.78], [7.36, 10.08, 20.73], [5.31, 5.33, 22.26], [5.91, 8.02, 22.23], [1.42, 7.89, 22.29], [2.17, 5.38, 22.3], [3.95, 9.11, 22.48], [7.36, 4.07, 22.68], [3.72, 4.09, 22.69], [7.48, 9.29, 22.65], [2.23, 2.71, 22.98], [1.51, 0.02, 22.85], [5.87, 10.61, 22.9], [5.31, 2.86, 23.13], [1.74, 6.7, 24.28], [5.38, 6.45, 24.68], [1.78, 1.3, 24.33], [5.7, 1.35, 24.37], [3.96, 8.37, 24.71], [7.47, 5.47, 24.35], [0.0, 2.22, 24.55], [3.74, 1.04, 24.85], [0.05, 8.5, 24.59], [3.71, 5.09, 24.5], [1.6, 10.58, 25.83], [5.91, 10.6, 25.82], [3.76, 9.85, 26.3], [0.01, 9.47, 26.39], [5.32, 5.91, 26.93], [1.98, 7.77, 26.79], [1.75, 2.95, 38.91], [5.5, 5.68, 38.91], [7.37, 4.32, 38.97], [7.37, 5.62, 36.89], [7.37, 3.01, 36.9], [5.5, 6.97, 36.92], [5.5, 2.97, 34.88], [1.75, 5.66, 34.88], [7.37, 4.32, 34.87], [7.32, 5.63, 32.83], [7.36, 3.0, 32.85], [5.5, 7.01, 32.87], [5.5, 2.98, 30.83], [5.5, 5.67, 30.6], [7.38, 4.34, 30.83], [0.16, 5.61, 28.81], [7.42, 3.07, 28.85], [5.52, 6.59, 28.32], [1.75, 8.25, 38.91], [5.5, 0.38, 38.91], [7.37, 9.62, 38.97], [7.37, 0.32, 36.89], [7.37, 8.31, 36.9], [5.5, 1.66, 36.92], [5.5, 8.28, 34.88], [1.75, 0.35, 34.88], [7.37, 9.62, 34.87], [7.38, 0.31, 32.85], [7.43, 8.31, 32.82], [5.5, 1.65, 32.86], [5.52, 8.26, 30.93], [5.51, 0.35, 30.86], [7.37, 9.59, 30.74], [7.36, 0.35, 28.8], [7.07, 8.26, 28.69], [5.51, 1.74, 28.81], [5.5, 2.95, 38.91], [1.75, 5.68, 38.91], [3.62, 4.32, 38.97], [3.62, 5.62, 36.89], [3.62, 3.01, 36.9], [1.75, 6.97, 36.92], [1.75, 2.97, 34.88], [5.5, 5.66, 34.88], [3.62, 4.32, 34.87], [3.67, 5.63, 32.83], [3.63, 3.0, 32.85], [1.74, 6.94, 32.86], [1.75, 2.97, 30.88], [1.74, 5.68, 30.92], [3.62, 4.35, 30.82], [3.3, 5.63, 28.83], [3.58, 3.07, 28.85], [1.72, 7.25, 28.25], [5.5, 8.25, 38.91], [1.75, 0.38, 38.91], [3.62, 9.62, 38.97], [3.62, 0.32, 36.89], [3.62, 8.31, 36.9], [1.75, 1.66, 36.92], [1.75, 8.28, 34.88], [5.5, 0.35, 34.88], [3.62, 9.62, 34.87], [3.62, 0.32, 32.85], [3.56, 8.31, 32.82], [1.75, 1.66, 32.87], [1.75, 8.26, 30.58], [1.75, 0.34, 30.83], [3.63, 9.6, 30.79], [3.66, 0.34, 28.84], [3.96, 8.26, 28.81], [1.75, 1.65, 28.82]], "relaxed_positions_A": [[5.67, 8.4, 7.18], [1.16, 7.92, 7.11], [3.98, 9.72, 7.5], [7.35, 9.35, 7.66], [1.33, 0.12, 7.86], [5.92, 0.25, 7.92], [1.62, 6.99, 8.93], [5.4, 6.33, 9.61], [1.73, 1.24, 9.46], [5.66, 1.37, 9.57], [3.43, 8.52, 9.17], [7.38, 5.56, 9.53], [7.47, 2.26, 9.48], [3.71, 0.93, 9.05], [0.13, 8.5, 9.5], [4.08, 4.67, 9.39], [1.6, 10.59, 11.03], [2.17, 2.69, 10.86], [5.25, 2.57, 11.11], [5.96, 10.57, 10.97], [0.25, 4.08, 11.2], [3.64, 9.12, 11.4], [7.49, 9.26, 11.38], [3.76, 3.96, 11.27], [5.96, 7.95, 11.69], [5.23, 5.38, 11.65], [2.2, 5.23, 11.71], [1.6, 8.02, 11.72], [5.63, 1.33, 13.21], [1.88, 1.33, 13.21], [5.63, 6.63, 13.21], [1.88, 6.63, 13.21], [0.0, 2.65, 13.21], [3.75, 0.0, 13.21], [3.75, 7.49, 13.21], [0.0, 5.77, 13.21], [3.75, 3.12, 13.21], [0.0, 10.15, 13.21], [5.3, 5.31, 14.76], [5.95, 7.96, 14.76], [1.55, 7.96, 14.76], [2.2, 5.31, 14.76], [3.75, 9.28, 15.08], [0.0, 3.98, 15.08], [3.75, 3.98, 15.08], [0.0, 9.28, 15.08], [2.2, 2.65, 15.41], [1.55, 0.0, 15.41], [5.95, 0.0, 15.41], [5.3, 2.65, 15.41], [1.88, 6.63, 16.96], [5.63, 6.63, 16.96], [1.88, 1.33, 16.96], [5.63, 1.33, 16.96], [3.75, 7.96, 16.96], [0.0, 5.31, 16.96], [0.0, 2.19, 16.96], [3.75, 0.46, 16.96], [0.0, 8.42, 16.96], [3.75, 4.84, 16.96], [1.55, 0.0, 18.51], [2.2, 2.65, 18.51], [5.3, 2.65, 18.51], [5.95, 0.0, 18.51], [0.0, 3.98, 18.83], [3.75, 9.28, 18.83], [0.0, 9.28, 18.83], [3.75, 3.98, 18.83], [5.95, 7.96, 19.16], [5.3, 5.31, 19.16], [2.2, 5.31, 19.16], [1.55, 7.96, 19.16], [5.8, 1.15, 20.59], [2.05, 1.53, 20.74], [5.65, 6.62, 20.69], [1.84, 6.61, 20.7], [0.11, 2.58, 20.61], [3.88, 10.58, 20.63], [3.73, 7.48, 20.77], [7.49, 5.78, 20.68], [3.63, 3.23, 20.75], [7.37, 10.09, 20.72], [5.29, 5.27, 22.17], [5.91, 8.03, 22.19], [1.4, 7.87, 22.3], [2.21, 5.41, 22.34], [3.93, 9.02, 22.49], [7.24, 4.06, 22.68], [3.72, 4.06, 22.67], [7.48, 9.3, 22.65], [2.25, 2.67, 22.94], [1.5, 0.02, 22.89], [5.9, 10.61, 22.94], [5.32, 2.78, 23.02], [1.69, 6.68, 24.26], [5.29, 6.3, 24.93], [1.78, 1.33, 24.35], [5.69, 1.37, 24.39], [3.67, 7.72, 24.2], [7.23, 5.39, 24.32], [-0.0, 2.25, 24.51], [3.74, 1.19, 24.96], [0.1, 8.52, 24.58], [3.83, 4.83, 24.56], [1.57, 10.67, 25.91], [5.96, 10.67, 25.88], [3.75, 9.93, 26.39], [0.03, 9.45, 26.39], [5.0, 5.7, 27.19], [1.94, 7.86, 26.8], [1.7, 2.92, 38.97], [5.45, 5.66, 38.97], [7.33, 4.29, 39.03], [7.33, 5.6, 36.95], [7.33, 2.98, 36.95], [5.45, 6.95, 36.98], [5.45, 2.95, 34.93], [1.7, 5.63, 34.93], [7.33, 4.29, 34.93], [7.25, 5.61, 32.89], [7.31, 2.97, 32.89], [5.45, 7.01, 32.93], [5.47, 2.95, 30.81], [5.43, 5.64, 30.57], [7.32, 4.33, 30.9], [0.13, 5.62, 28.86], [7.41, 3.08, 28.79], [5.44, 6.56, 28.43], [1.7, 8.23, 38.97], [5.45, 0.36, 38.97], [7.33, 9.6, 39.03], [7.33, 0.29, 36.95], [7.33, 8.29, 36.95], [5.45, 1.64, 36.98], [5.45, 8.26, 34.93], [1.7, 0.33, 34.93], [7.33, 9.6, 34.93], [7.35, 0.28, 32.91], [7.42, 8.28, 32.84], [5.45, 1.61, 32.88], [5.48, 8.21, 30.97], [5.44, 0.31, 30.91], [7.32, 9.57, 30.83], [7.28, 0.31, 28.88], [6.95, 8.26, 28.63], [5.48, 1.78, 28.79], [5.45, 2.92, 38.97], [1.7, 5.66, 38.97], [3.57, 4.29, 39.03], [3.58, 5.6, 36.95], [3.58, 2.98, 36.95], [1.7, 6.95, 36.98], [1.7, 2.95, 34.93], [5.45, 5.63, 34.93], [3.57, 4.29, 34.93], [3.65, 5.62, 32.88], [3.6, 2.98, 32.89], [1.7, 6.89, 32.94], [1.69, 2.96, 30.89], [1.69, 5.69, 31.0], [3.56, 4.32, 30.89], [3.16, 5.69, 28.87], [3.51, 3.12, 28.85], [1.63, 7.29, 28.24], [5.45, 8.23, 38.97], [1.7, 0.36, 38.97], [3.57, 9.6, 39.03], [3.58, 0.29, 36.95], [3.58, 8.29, 36.95], [1.7, 1.64, 36.98], [1.7, 8.26, 34.93], [5.45, 0.33, 34.93], [3.57, 9.6, 34.93], [3.56, 0.29, 32.91], [3.49, 8.29, 32.84], [1.7, 1.64, 32.89], [1.68, 8.25, 30.44], [1.71, 0.32, 30.85], [3.58, 9.57, 30.81], [3.65, 0.42, 28.83], [3.92, 8.28, 28.83], [1.7, 1.63, 28.83]], "largest_force_eV_per_A": 0.136}, "notes_on_the_results": {"warnings": ["Bi₂Sn₂O₇'s bare levels, and so the dipole, are those of its partly filled plane, and may be far from a real surface's. So may the line-up, where the crystals hardly bond.", "The joined cell has rearranged, moving an atom of O in Bi₂Sn₂O₇ by 2.5 Å, and another search could end elsewhere.", "The crystals have begun to react or mix, and the values include that. These atoms have lost at least half of their shortest bonds to their own crystal, and are bonded to the other: 1 O of Bi₂Sn₂O₇ (from Sn to P).", "The comparison with measurements had no search of the whole zone, and took every spin–orbit shift from r²SCAN, so it doesn't test how the edges of Bi₂Sn₂O₇ are found here."]}, "run_times": ["structure search with the learned potential PET-MAD and D3 (182 atoms): 620 s on 16 vCPUs (AMD EPYC).", "r²SCAN+rVV10 potentials and edges of a bulk crystal in our DFT code (22 atoms): 18 s on 16 vCPUs (AMD EPYC).", "HSE06 band edges of a bulk crystal in our DFT code (22 atoms): 12 s on 60 vCPUs (AMD EPYC).", "r²SCAN+rVV10 relaxation of a slab in our DFT code, 3 runs (72 to 182 atoms): 104 to 1,299 s each on 16 vCPUs (Intel Xeon).", "r²SCAN+rVV10 single point of a slab in our DFT code (182 atoms): 401 s on 60 vCPUs (AMD EPYC).", "r²SCAN+rVV10 single point of a slab in our DFT code, 2 runs (72 to 110 atoms): 87 to 281 s each on 16 vCPUs (Intel Xeon).", "HSE06 band edges of Bi₂Sn₂O₇, at listed points and over the zone, in our DFT code (22 atoms): 24 s on 16 vCPUs (AMD EPYC).", "HSE06 band edges of Bi₂Sn₂O₇ over the zone, without and with spin–orbit coupling, each started from r²SCAN, in our DFT code (22 atoms): 488 s on 16 vCPUs (Intel Xeon)."]}